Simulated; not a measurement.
{"material": "Cmcm YGe(010) on Cmce BaB₂Se₆(001)", "family": "metals on semiconductors and insulators", "design": {"substrate": "BaB2Se6", "film": "YGe", "fit": 1}, "method": "One abrupt interface between two stoichiometric slabs in vacuum, at 0 K, with the film strained to the substrate. Indices are on the axes of each space group's standard setting. Each crystal was relaxed beforehand in r²SCAN+rVV10 in VASP. The learned potential PET-MAD ranked its faces and endings, and with D3 chose the arrangement, and but for magnetic metals and some other magnets set the film's thinning and inner displacements and each slab's far face, which DFT holds as they are. r²SCAN+rVV10 in our DFT code (PAW, 480 eV, dipole correction) relaxed up to 6 Å on each side of the interface, and the same atoms of each slab alone, for up to three pairs of endings. The values are those of the pair with the highest work of separation less the cost of its two cuts, which is the potential's less what the bare slabs gain in DFT. Band edges are those of the unstrained bulk crystals in HSE06, plus any spin–orbit shift from r²SCAN in VASP, lined up by the atoms' potentials in each slab's middle, and followed to the interface along any field there.", "check_against_measurements": {"summary": "The barriers were compared with published measurements on 249 pairs, whatever face was measured and with a pair's two barriers related by its measured gap, and were 0.45 eV off for electrons and 0.53 for holes (root mean square), with the largest misses on wide gaps. Their differences between two substrates under one metal beat predicting none, though for electrons only narrowly without the gaps of over 5 eV, but those between two metals on one substrate didn't: they were 0.44 eV off against 0.38, though 70% of those measured at 0.2 eV or more had the right sign. The works were compared with those of 62 pairs, mostly from liquid drops on ceramics or glass and then raised by 28% (the median by which the solid metals' calculated surface energies exceed their liquids' measured surface tensions), and were 0.76 J/m² too high on average, most of all on nitrides, SiC and diamond, and their differences were worse than predicting none (1.04 against 0.54 J/m²). The dipole is unchecked. Where two metals' barriers were calculated to differ by 0.65 eV or more, the measured difference was typically a third of that, so a ranking of metals is the calculation's, and may not hold in real contacts. The 25 electron barriers that were calculated at 0.6 eV or less, with 1.5 eV or more for holes, were 0.5 eV too low on average. About a fifth of the library was added after this comparison: most of its magnets, ordered alloys and semimetals, every crystal of over 24 atoms, and those with Pr, Nd or a noble gas. Eleven electron barriers with those metals, seven of them Cr's, were then 0.77 eV off, or 0.43 without Cr on BN, which was 2.2 eV too low. Three more were stopped unfinished.", "properties": {"electron barrier": {"bar": "missed, with an error in a change of substrate of 0.63 eV, against a bar of 0.40 and 1.31 for predicting no change", "least_change_taken_as_resolved": "0.65 eV"}, "hole barrier": {"bar": "missed, with an error in a change of substrate of 0.80 eV, against a bar of 0.40 and 1.71 for predicting no change", "least_change_taken_as_resolved": "0.8 eV"}}, "failed": {"a barrier's change between two metals on one substrate": "an error of 0.44 eV, against a bar of 0.40 and 0.38 for predicting no change", "work of separation": "an error in a change of 1.04 J/m², against a bar of 0.45 and 0.54 for predicting no change"}}, "known_limit": "Against measurements of liquid metals on crystals with a gap, this method's works of separation did worse than predicting no change. They are those of ideal, clean faces, and can be many times the measured ones, above all on diamond, SiC and nitrides.", "warnings": ["Nothing tests how far the two crystals would react in time, or whether this interface could be grown. Other faces, endings or oxygen contents can give very different values."], "caution": "Some of these results are doubtful; see the notes after them.", "substrate": {"formula": "BaB2Se6", "space_group": "Cmce", "lattice_lengths_A": [11.283, 7.697, 10.299], "face": "(001)", "cells_in_the_ending": 1, "outer_planes_before_relaxing": "Se, Se₂ at 0.5 Å, BaB₂ at 1.4 Å, Se₂ at 2.4 Å", "on_the_relaxed_bare_face": "each element's outermost atom lies at a depth of 0.0 Å for Se, 1.4 Å for B and 1.7 Å for Ba", "hse06_gap_eV": 2.59, "r2scan_rvv10_gap_without_spin_orbit_coupling_eV": 1.95, "spin_orbit_coupling_included": true, "bare_ionisation_energy_eV": 6.03, "bare_electron_affinity_eV": 3.44}, "film": {"formula": "YGe", "space_group": "Cmcm", "lattice_lengths_A": [4.276, 10.685, 3.942], "face": "(010)", "cells_in_the_ending": 1, "outer_planes_before_relaxing": "Y, Ge at 0.6 Å, Ge at 2.4 Å, Y at 3.0 Å", "on_the_relaxed_bare_face": "each element's outermost atom lies at a depth of 0.0 Å for Y and 0.5 Å for Ge", "note": "The lattice lengths are the unstrained crystal's, and the bare levels the strained film's.", "bare_work_function_eV": 2.58}, "fit": "8 cells of YGe(010) on 3 of BaB₂Se₆(001), with [001] along [010], in 130.3 Å² and 204 atoms; the film is strained by −1.1% and −2.4% in the plane and +0.7% along its normal", "values": {"electron_barrier_eV": 0.66, "hole_barrier_eV": 1.93, "work_of_separation_J_per_m2": 1.47, "shortest_distance_across_A": 2.76, "interface_dipole_eV": -1.52}, "standard_errors": {}, "definitions": {"electron_barrier_eV": "The substrate's conduction edge less the Fermi level.", "hole_barrier_eV": "The Fermi level less the substrate's valence edge.", "work_of_separation_J_per_m2": "The energy to part the interface into two relaxed slabs, with the film still strained.", "shortest_distance_across_A": "The shortest distance between an atom of the substrate and one of the film.", "interface_dipole_eV": "How far joining raises the film's levels against the substrate's, from where a common vacuum level puts them."}, "search": ["the learned potential PET-MAD, with D3's dispersion, relaxed 32 placings of 2 pairs of endings, and has a work of separation of 1.52 J/m² for this one", "BaB₂Se₆ ends, before relaxing and in one cell of its face, in Se, Se₂ at 0.5 Å, BaB₂ at 1.4 Å, Se₂ at 2.4 Å", "YGe ends, before relaxing and in one cell of its face, in Y, Ge at 0.6 Å, Ge at 2.4 Å, Y at 3.0 Å"], "other_endings": ["in the same DFT with YGe ending in Ge, Y at 0.6 Å, Y at 3.0 Å, which ranks 0.82 J/m² behind: electron barrier 1.40 eV, hole barrier 1.19 eV, dipole −0.48 eV and work of separation 0.67 J/m², with a bare work function of 4.36 eV for YGe and Ge–Se nearest across (its joined cell's furthest atom, of Se, moved 1.29 Å; less sure, for a rearranged joined cell and the start of a reaction or of mixing)"], "bonding": "shortest distance across 2.76 Å (Y–Se, the film's atom first); contacts within 1.17 times their covalent radii and 0.7 Å of both atoms' shortest: Y–Se 12.3 per nm² at 2.76–3.48 Å", "structure": {"cell_A": [[-4.338, 6.359, 0.0], [-11.813, -12.717, 0.0], [0.0, 0.0, 48.0]], "symbols": "Se Se Se Ba B B Se Se Se Se Se Se Ba B B Se Se Se Se Se Se Ba B B Se Se Se Se Se Se Ba B B Se Se Se Se Se Se Ba B B Se Se Se Se Se Se Ba B B Se Se Se Se Se Se Ba B B Se Se Se Se Se Se Ba B B Se Se Se Se Se Se Ba B B Se Se Se Se Se Se Ba B B Se Se Se Se Se Se Ba B B Se Se Se Se Se Se Ba B B Se Se Se Y Ge Ge Y Y Ge Ge Y Y Ge Ge Y Y Ge Ge Y Y Ge Ge Y Y Ge Ge Y Y Ge Ge Y Y Ge Ge Y Y Ge Ge Y Y Ge Ge Y Y Ge Ge Y Y Ge Ge Y Y Ge Ge Y Y Ge Ge Y Y Ge Ge Y Y Ge Ge Y Y Ge Ge Y Y Ge Ge Y Y Ge Ge Y Y Ge Ge Y Y Ge Ge Y Y Ge Ge Y Y Ge Ge Y Y Ge Ge Y", "substrate_atoms": 108, "positions_from_the_learned_potential_A": [[-5.19, -2.42, 6.73], [-5.61, -5.6, 7.1], [-6.4, 3.17, 7.09], [-9.34, -6.34, 8.47], [-3.65, -2.41, 8.1], [-5.75, -3.84, 8.1], [-3.38, -0.62, 9.02], [-7.52, -3.45, 9.02], [-4.34, -3.65, 9.63], [-6.39, -0.64, 11.86], [-8.17, -3.85, 12.32], [-2.75, -0.15, 12.32], [-4.66, -3.18, 13.3], [-1.06, -0.72, 13.3], [-8.26, -5.64, 13.3], [-5.49, 3.85, 14.27], [-6.57, -6.2, 14.27], [-7.27, 0.64, 14.73], [-5.1, -2.54, 17.01], [-5.81, -5.69, 17.47], [-6.25, 3.33, 17.47], [-9.32, -6.36, 18.45], [-3.6, -2.46, 18.45], [-5.72, -3.9, 18.45], [-3.51, -0.67, 19.42], [-7.41, -3.33, 19.42], [-4.22, -3.82, 19.88], [-3.68, 0.81, 22.38], [-4.95, -3.22, 24.39], [-0.23, 0.33, 22.19], [-2.47, -2.2, 22.23], [-15.02, -6.22, 23.62], [-5.56, -5.2, 24.41], [-3.77, 5.11, 25.13], [-8.62, -0.11, 25.39], [-5.0, 0.32, 25.06], [-2.69, 3.94, 6.73], [-3.11, 0.76, 7.1], [-11.39, -9.54, 7.09], [-6.85, 0.02, 8.47], [-12.97, -8.77, 8.1], [-3.26, 2.52, 8.1], [-12.7, -6.98, 9.02], [-5.03, 2.91, 9.02], [-1.85, 2.71, 9.63], [-3.9, 5.71, 11.86], [-5.68, 2.51, 12.32], [-12.07, -6.51, 12.32], [-2.17, 3.18, 13.3], [-10.38, -7.08, 13.3], [-5.77, 0.72, 13.3], [-10.47, -8.86, 14.27], [-4.08, 0.15, 14.27], [-0.44, 0.64, 14.73], [-2.61, 3.82, 17.01], [-3.32, 0.67, 17.47], [-11.23, -9.38, 17.47], [-6.83, 0.0, 18.45], [-12.92, -8.82, 18.45], [-3.23, 2.46, 18.45], [-12.83, -7.03, 19.42], [-4.92, 3.02, 19.42], [-1.73, 2.54, 19.88], [-13.1, -6.37, 22.95], [-4.02, 3.39, 23.47], [-9.53, -6.11, 22.25], [-11.41, -9.06, 22.42], [-7.99, -6.29, 23.48], [-3.51, 1.6, 24.3], [-8.07, -7.95, 24.82], [-1.81, 1.93, 25.28], [-10.36, -10.85, 24.87], [-12.02, -2.42, 6.73], [-12.44, -5.6, 7.1], [-8.9, -3.19, 7.09], [-0.02, 0.02, 8.47], [-10.48, -2.41, 8.1], [-12.58, -3.84, 8.1], [-10.21, -0.62, 9.02], [-10.01, -9.8, 9.02], [-11.17, -3.65, 9.63], [-8.88, -7.0, 11.86], [-10.66, -10.21, 12.32], [-9.58, -0.15, 12.32], [-11.49, -3.18, 13.3], [-7.89, -0.72, 13.3], [-15.09, -5.64, 13.3], [-7.98, -2.51, 14.27], [-13.4, -6.2, 14.27], [-9.76, -5.71, 14.73], [-11.93, -2.54, 17.01], [-12.64, -5.69, 17.47], [-8.74, -3.02, 17.47], [0.0, 0.0, 18.45], [-10.43, -2.46, 18.45], [-12.55, -3.9, 18.45], [-10.34, -0.67, 19.42], [-9.9, -9.69, 19.42], [-11.05, -3.82, 19.88], [-6.12, -6.05, 22.63], [-12.37, -3.1, 22.96], [-6.83, -0.42, 21.99], [-9.05, -2.81, 22.72], [-5.4, 0.12, 23.07], [-12.74, -4.77, 24.11], [-7.09, 3.34, 25.35], [-11.34, -4.82, 25.57], [-7.58, -4.8, 24.97], [-4.11, 5.16, 41.27], [-13.09, -7.95, 40.79], [-14.18, -6.37, 38.95], [-3.03, 3.57, 38.35], [-14.18, -6.37, 35.98], [-11.35, -6.76, 35.38], [-4.11, 5.16, 33.58], [-13.09, -7.96, 32.98], [-12.44, -5.19, 30.63], [-13.08, -7.98, 29.99], [-14.15, -6.39, 28.27], [-2.95, 3.53, 27.42], [-12.43, -5.17, 41.27], [-9.6, -5.57, 40.79], [-10.68, -3.98, 38.95], [-11.35, -6.76, 38.35], [-10.68, -3.98, 35.98], [-7.85, -4.38, 35.38], [-12.43, -5.18, 33.58], [-9.6, -5.57, 32.98], [-8.94, -2.76, 30.66], [-9.59, -5.59, 30.1], [-10.69, -3.96, 28.47], [-11.32, -6.75, 27.57], [-8.93, -2.79, 41.27], [-6.1, -3.18, 40.79], [-7.19, -1.6, 38.95], [-7.85, -4.38, 38.35], [-7.19, -1.6, 35.98], [-4.35, -2.0, 35.38], [-8.93, -2.79, 33.58], [-6.1, -3.19, 32.98], [-5.45, -0.4, 30.57], [-6.13, -3.17, 30.02], [-7.22, -1.64, 28.22], [-7.94, -4.4, 27.68], [-5.44, -0.4, 41.27], [-2.61, -0.8, 40.79], [-3.69, 0.79, 38.95], [-4.36, -1.99, 38.35], [-3.69, 0.79, 35.98], [-0.86, 0.39, 35.38], [-5.44, -0.41, 33.58], [-2.61, -0.8, 32.98], [-1.93, 1.96, 30.57], [-2.61, -0.81, 29.99], [-3.73, 0.77, 28.28], [-4.42, -1.97, 27.3], [-1.94, 1.98, 41.27], [-10.92, -11.13, 40.79], [-12.01, -9.55, 38.95], [-0.86, 0.39, 38.35], [-12.01, -9.55, 35.98], [-13.51, -3.58, 35.38], [-1.94, 1.98, 33.58], [-10.93, -11.14, 32.98], [-10.26, -8.38, 30.62], [-10.91, -11.15, 29.98], [-11.96, -9.56, 28.24], [-0.86, 0.34, 27.38], [-10.26, -8.35, 41.27], [-11.77, -2.39, 40.79], [-8.52, -7.16, 38.95], [-13.51, -3.58, 38.35], [-8.51, -7.16, 35.98], [-10.02, -1.2, 35.38], [-10.26, -8.36, 33.58], [-11.77, -2.39, 32.98], [-6.75, -5.97, 30.63], [-11.78, -2.38, 30.09], [-8.54, -7.2, 28.31], [-13.4, -3.65, 27.36], [-6.77, -5.96, 41.27], [-8.27, -0.0, 40.79], [-5.02, -4.78, 38.95], [-10.02, -1.2, 38.35], [-5.02, -4.78, 35.98], [-6.52, 1.18, 35.38], [-6.77, -5.97, 33.58], [-8.27, -0.01, 32.98], [-7.61, 2.78, 30.56], [-8.28, 0.01, 29.93], [-5.11, -4.71, 28.28], [-10.11, -1.23, 27.44], [-7.61, 2.78, 41.27], [-4.78, 2.38, 40.79], [-5.86, 3.97, 38.95], [-6.52, 1.18, 38.35], [-5.86, 3.97, 35.98], [-3.03, 3.57, 35.38], [-7.61, 2.77, 33.58], [-4.78, 2.38, 32.98], [-4.1, 5.15, 30.58], [-4.76, 2.37, 30.01], [-5.85, 3.93, 28.28], [-6.67, 1.19, 27.28]], "relaxed_positions_A": [[-5.19, -2.42, 6.73], [-5.61, -5.6, 7.1], [-6.4, 3.17, 7.09], [-9.34, -6.34, 8.47], [-3.65, -2.41, 8.1], [-5.75, -3.84, 8.1], [-3.38, -0.62, 9.02], [-7.52, -3.45, 9.02], [-4.34, -3.65, 9.63], [-6.39, -0.64, 11.86], [-8.17, -3.85, 12.32], [-2.75, -0.15, 12.32], [-4.66, -3.18, 13.3], [-1.06, -0.72, 13.3], [-8.26, -5.64, 13.3], [-5.49, 3.85, 14.27], [-6.57, -6.2, 14.27], [-7.27, 0.64, 14.73], [-5.1, -2.54, 17.01], [-5.81, -5.69, 17.47], [-6.25, 3.33, 17.47], [-9.32, -6.36, 18.45], [-3.6, -2.46, 18.45], [-5.72, -3.9, 18.45], [-3.51, -0.67, 19.42], [-7.41, -3.33, 19.42], [-4.22, -3.82, 19.88], [-3.69, 0.8, 22.34], [-4.99, -3.26, 24.41], [-0.24, 0.3, 22.17], [-2.55, -2.23, 22.34], [-15.06, -6.26, 23.64], [-5.57, -5.24, 24.4], [-3.87, 5.09, 25.11], [-8.62, -0.16, 25.34], [-5.02, 0.31, 25.03], [-2.69, 3.94, 6.73], [-3.11, 0.76, 7.1], [-11.39, -9.54, 7.09], [-6.85, 0.02, 8.47], [-12.97, -8.77, 8.1], [-3.26, 2.52, 8.1], [-12.7, -6.98, 9.02], [-5.03, 2.91, 9.02], [-1.85, 2.71, 9.63], [-3.9, 5.71, 11.86], [-5.68, 2.51, 12.32], [-12.07, -6.51, 12.32], [-2.17, 3.18, 13.3], [-10.38, -7.08, 13.3], [-5.77, 0.72, 13.3], [-10.47, -8.86, 14.27], [-4.08, 0.15, 14.27], [-0.44, 0.64, 14.73], [-2.61, 3.82, 17.01], [-3.32, 0.67, 17.47], [-11.23, -9.38, 17.47], [-6.83, 0.0, 18.45], [-12.92, -8.82, 18.45], [-3.23, 2.46, 18.45], [-12.83, -7.03, 19.42], [-4.92, 3.02, 19.42], [-1.73, 2.54, 19.88], [-13.14, -6.48, 22.99], [-4.04, 3.37, 23.42], [-9.55, -6.07, 22.18], [-11.46, -9.13, 22.49], [-8.02, -6.31, 23.39], [-3.53, 1.59, 24.28], [-8.1, -7.98, 24.66], [-1.83, 1.95, 25.25], [-10.34, -10.89, 24.88], [-12.02, -2.42, 6.73], [-12.44, -5.6, 7.1], [-8.9, -3.19, 7.09], [-0.02, 0.02, 8.47], [-10.48, -2.41, 8.1], [-12.58, -3.84, 8.1], [-10.21, -0.62, 9.02], [-10.01, -9.8, 9.02], [-11.17, -3.65, 9.63], [-8.88, -7.0, 11.86], [-10.66, -10.21, 12.32], [-9.58, -0.15, 12.32], [-11.49, -3.18, 13.3], [-7.89, -0.72, 13.3], [-15.09, -5.64, 13.3], [-7.98, -2.51, 14.27], [-13.4, -6.2, 14.27], [-9.76, -5.71, 14.73], [-11.93, -2.54, 17.01], [-12.64, -5.69, 17.47], [-8.74, -3.02, 17.47], [0.0, 0.0, 18.45], [-10.43, -2.46, 18.45], [-12.55, -3.9, 18.45], [-10.34, -0.67, 19.42], [-9.9, -9.69, 19.42], [-11.05, -3.82, 19.88], [-6.15, -6.01, 22.58], [-12.45, -3.19, 22.84], [-6.85, -0.48, 21.97], [-9.19, -2.78, 23.04], [-5.42, 0.11, 23.03], [-12.76, -4.82, 24.07], [-7.09, 3.33, 25.41], [-11.32, -4.8, 25.48], [-7.57, -4.92, 25.03], [-4.12, 5.17, 41.31], [-13.1, -7.94, 40.83], [-14.18, -6.36, 38.99], [-3.03, 3.58, 38.39], [-14.18, -6.36, 36.02], [-11.35, -6.75, 35.42], [-4.12, 5.17, 33.62], [-13.1, -7.95, 33.02], [-12.44, -5.17, 30.66], [-13.09, -7.96, 29.98], [-14.15, -6.36, 28.27], [-2.95, 3.54, 27.41], [-12.43, -5.16, 41.31], [-9.6, -5.56, 40.83], [-10.69, -3.97, 38.99], [-11.35, -6.75, 38.39], [-10.69, -3.97, 36.02], [-7.85, -4.37, 35.42], [-12.43, -5.17, 33.62], [-9.6, -5.56, 33.02], [-8.95, -2.75, 30.7], [-9.6, -5.57, 30.12], [-10.67, -3.92, 28.45], [-11.31, -6.7, 27.57], [-8.94, -2.77, 41.31], [-6.11, -3.17, 40.83], [-7.19, -1.59, 38.99], [-7.86, -4.37, 38.39], [-7.19, -1.59, 36.02], [-4.36, -1.98, 35.42], [-8.94, -2.78, 33.62], [-6.11, -3.18, 33.02], [-5.45, -0.38, 30.63], [-6.12, -3.16, 30.06], [-7.2, -1.62, 28.31], [-7.92, -4.38, 27.72], [-5.44, -0.39, 41.31], [-2.61, -0.79, 40.83], [-3.7, 0.8, 38.99], [-4.36, -1.98, 38.39], [-3.7, 0.8, 36.02], [-0.86, 0.4, 35.42], [-5.44, -0.4, 33.62], [-2.61, -0.79, 33.02], [-1.94, 1.97, 30.61], [-2.62, -0.79, 30.02], [-3.74, 0.79, 28.3], [-4.41, -1.97, 27.34], [-1.95, 1.99, 41.31], [-10.93, -11.12, 40.83], [-12.02, -9.53, 38.99], [-0.86, 0.4, 38.39], [-12.01, -9.54, 36.02], [-13.52, -3.57, 35.42], [-1.95, 1.99, 33.62], [-10.93, -11.13, 33.02], [-10.27, -8.37, 30.65], [-10.92, -11.14, 30.0], [-11.94, -9.54, 28.25], [-0.9, 0.36, 27.4], [-10.27, -8.34, 41.31], [-11.77, -2.38, 40.83], [-8.52, -7.15, 38.99], [-13.52, -3.57, 38.39], [-8.52, -7.15, 36.02], [-10.02, -1.19, 35.42], [-10.27, -8.34, 33.62], [-11.77, -2.38, 33.02], [-6.76, -5.96, 30.69], [-11.78, -2.37, 30.1], [-8.53, -7.19, 28.32], [-13.37, -3.64, 27.34], [-6.77, -5.95, 41.31], [-8.28, 0.01, 40.83], [-5.03, -4.77, 38.99], [-10.02, -1.19, 38.39], [-5.02, -4.77, 36.02], [-6.53, 1.19, 35.42], [-6.77, -5.96, 33.62], [-8.28, 0.0, 33.02], [-7.61, 2.79, 30.62], [-8.28, 0.02, 30.0], [-5.09, -4.69, 28.34], [-10.06, -1.14, 27.51], [-7.61, 2.79, 41.31], [-4.78, 2.39, 40.83], [-5.87, 3.98, 38.99], [-6.53, 1.2, 38.39], [-5.86, 3.98, 36.02], [-3.03, 3.58, 35.42], [-7.61, 2.78, 33.62], [-4.78, 2.39, 33.02], [-4.11, 5.16, 30.61], [-4.77, 2.38, 30.05], [-5.85, 3.92, 28.3], [-6.7, 1.16, 27.29]], "largest_force_eV_per_A": 0.021}, "notes_on_the_results": {"warnings": ["The joined cell has rearranged, moving an atom of Se in BaB₂Se₆ by 5.3 Å, and another search could end elsewhere.", "The crystals have begun to react or mix, and the values include that. These atoms have lost at least half of their shortest bonds to their own crystal, and are bonded to the other: 1 Se of BaB₂Se₆ (from B to Y)."]}, "run_times": ["structure search with the learned potential PET-MAD and D3 (204 atoms): 578 s on 16 vCPUs (AMD EPYC).", "r²SCAN+rVV10 potentials and edges of a bulk crystal in our DFT code (18 atoms): 7 s on 16 vCPUs (AMD EPYC).", "HSE06 band edges of a bulk crystal in our DFT code (18 atoms): 23 s on 16 vCPUs (Intel Xeon).", "r²SCAN+rVV10 relaxation of a slab in our DFT code, 2 runs (96 to 204 atoms): 632 to 11,652 s each on 16 vCPUs (Intel Xeon).", "r²SCAN+rVV10 single point of a slab in our DFT code (204 atoms): 1,293 s on 60 vCPUs (Intel Xeon).", "r²SCAN+rVV10 relaxation of a slab in our DFT code, 3 runs (96 to 204 atoms): 181 to 1,635 s each on 16 vCPUs (Intel Xeon).", "r²SCAN+rVV10 single point of a slab in our DFT code, 2 runs (96 to 108 atoms): 141 to 188 s each on 16 vCPUs (Intel Xeon).", "r²SCAN+rVV10 single point of a slab in our DFT code (96 atoms): 725 s on 16 vCPUs (Intel Xeon).", "r²SCAN+rVV10 single point of a slab in our DFT code (204 atoms): 249 s on 60 vCPUs (Intel Xeon)."]}